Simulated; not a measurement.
{"formula": "V5FeSi2", "space_group": "P-4m2", "property": "magnetocrystalline anisotropy and orbital moments", "method": {"name": "r²SCAN with spin–orbit coupling, in the projected form, by second variation, summed by tetrahedra", "program": "dft", "known_error": "On 20 ferromagnetic metals in our tests, given their measured structures and orders, it had the measured easy direction for 16 and the anisotropy constant within a factor of two for 10, but another order can reverse its sign. r²SCAN has no unique form for spins that can tilt. On 60 random magnets with small cells, in the DFT code but with smearing, older PAW data and coarser k-meshes, the spin–orbit part in its multicollinear form, which we trust less, differed from the projected form's by a median of 21%, and had the other sign for 6. In the projected form, second variation came within 10% of self-consistent runs for 56 of the 58 of those that had both."}, "notes": ["The anisotropy is for 0 K, and includes the dipolar energy. We haven't tested the orbital moments against measurements.", "An element's sites are numbered as they come in the structure.", "The remaining notes are on the crystal's structure and ground state.", "r²SCAN can give a metal moments that are too large, or that the real one lacks, and can choose the wrong order."], "values": {"anisotropy_constant_MJ_per_m3": 0.061, "anisotropy_energy_meV_per_magnetic_atom": 0.038, "easy_axis": "c", "direction_is_clear_of_the_k_point_error": true, "orbital_moments_μB": {"spins along c": {"V2": -0.004, "Fe": 0.033}, "spins along a": {"V2": -0.002, "Fe": 0.023}}}, "structure": {"cell": {"a": 4.609, "c": 4.635}, "sites": [["V", "1a", 0, 0, 0], ["V", "4k", 0.2503, 0.5, 0.2488], ["Fe", "1d", 0, 0, 0.5], ["Si", "2g", 0, 0.5, 0.7523]], "relaxed_in": "r²SCAN", "starting_structure": "a guess, made by putting other elements into another crystal's structure, and relaxing or resizing it with learned potentials"}, "ground_state": {"method": "r²SCAN", "program": "dft", "energy_above_hull_meV_per_atom": 0, "magnetic_order": "antiferromagnetic"}, "notes_on_the_results": {"notes": ["In the calculated order, spins are parallel out to 4.61 Å, and opposed in all of the Fe–Fe pairs at 4.63 Å and in none at 6.52 Å. The real crystal's pattern can be another.", "Spin–orbit coupling is added to the collinear state by second variation. In r²SCAN the spin moments within atomic spheres are Fe ±1.30 μB.", "The easy axis is c. Spins at right angles to it, along a, cost 0.0378 meV per magnetic atom more, so K = 0.061 MJ/m³, to within about 0.002 from the k-points and how they are summed.", "In meV per magnetic atom, the energy along a less that along c is made of +0.044 from spin–orbit coupling in second variation with smearing, −0.002 from removing the smearing and −0.004 from the dipolar fields between the atoms (without a sample's shape). Half the change in each element's spin–orbit energy is V +0.020, Fe +0.023, Si +0.001. That splits what two elements cause together equally between them, and would add up to the first part if second order were exact.", "Orbital moments are means over a site's atoms, projected on orthogonalised (Löwdin) atomic orbitals, in second variation, and positive where parallel to the atom's spin.", "The dipolar part is summed over the spin density of the run without spin–orbit coupling. It leaves out each atom's field on itself, taking an atom to be all the points that lie nearest to it.", "In its projected form, r²SCAN sees the spin density only along the direction that is being tested, so a tilt of the spins away from that direction has no exchange field.", "The finest k-mesh has 1,728 points. The directions' energies are summed on it by tetrahedra, which have no smearing but converge more slowly with the k-mesh. The density, the spin and orbital moments and the elements' shares have a Gaussian smearing of 0.1 eV. The PAW data and the cutoff, of 561 eV, are the defaults of the DFT code."]}, "run_times": {"this_property": ["r²SCAN single point (16 atoms, 216 k-points, spin-polarised): 82 s on 4 vCPUs (Intel Xeon).", "NumPy and SciPy, dipolar sum over the spin density: 14 s on 4 vCPUs (Intel Xeon).", "r²SCAN single point with force-theorem magnetic anisotropy, continued from the converged state (16 atoms, 216 k-points, 1,728-point k-mesh for the non-self-consistent bands, spin-polarised): 14 min on 4 vCPUs (Intel Xeon).", "Together these used 62 vCPU-minutes."]}}